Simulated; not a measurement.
{"title": "Ordered monolayers of R–PO(OH)₂ (R = phenyl) on bare Re(0001)", "method": "Plane-wave PAW DFT in VASP 6.6.1, at 0 K with no vibrations. rev-vdW-DF2 relaxed the structures, and r²SCAN+rVV10, optB88-vdW and BEEF-vdW are single points on those. The three vdW-DFs use VASP's recommended PAW datasets at 500 eV, and r²SCAN+rVV10 harder ones at 600 eV. The single points have real-space projectors, a dipole correction and on a metal a finer mesh of k-points than the relaxations. Smearing is Gaussian, of 0.15 eV on a metal and otherwise 0.03, and energies are extrapolated to none. At each density, rigid molecules with extended chains were packed from random starts, the learned potential PET-MAD-S with D3 relaxed and varied the best of those, and DFT relaxed the lowest few. The free molecule is the lowest of up to four conformers, with its chain extended. A second search on the potential began from the lowest arrangements of the heads and their protons that it had found with ethyl tails. Further searches started with a ring lying flat on the face, and at each density also with an upright molecule beside it. That one was free to leave the face.", "known_errors": "This kind of calculation missed our marks against measured monolayers, each of which was compared at its measured density, or else at the one with the lowest energy per molecule. For 33 layers the change of work function was off by 0.5 to 0.6 eV (69 to 87%, by the functional), mostly too negative, which is about as poor as guessing one value. Only 8 of those were measured from a clean face, and there rev-vdW-DF2 was off by 0.4 eV (56%). The tilts of 22 were off by 23° (109%), mostly too large. The thicknesses of 13 were off by 18%, and the densities of 18 by 19%, both mostly too small. The energies are unchecked. A second, harder search of 55 random layers found a packing over 0.1 eV lower for 3 of them, by up to 0.3 eV (16%). It moved their changes of work function, which depend strongly on the packing, by about 0.14 eV (12%) on average, and by up to 1.6 eV. Finer k-points moved 16 layers' energies by at most 0.02 eV (0.3% on average). The layer is a perfect crystal with at most three molecules in its cell, on a flat face. So small a cell can space the heads unevenly, which overstates a layer's crowding. A real layer has disordered chains, domains and pinholes, and may rebuild the face, as thiolates do on Cu, Ag and Au by binding adatoms. The search started from the stated form of the head, with acidic protons free to move, so another form may be lower. No barrier to forming the layer, or to its falling apart, was calculated. The energies leave out the entropy that a gas loses on binding, and any solvent, so they don't by themselves say which density forms. ", "face": {"name": "bare Re(0001)", "made": "The slab was cut from the bulk crystal, with 4 atomic layers. The lowest 2 are held at the bulk's places. It keeps the lattice constants of r²SCAN+rVV10, and was relaxed again in each layer's own cell."}, "molecule": {"formula": "C₆H₇O₃P", "smiles": "OP(=O)(O)c1ccccc1", "R": "phenyl"}, "equation": "R–PO(OH)₂ → RPO₃H* + ½ H₂", "notation": "* marks what is on the face, and a negative energy is downhill from the clean face and the gas. A tilt is from the face's normal, and the thickness runs from the clean face's highest atom to each molecule's highest, both other than H, and is averaged over the cell's molecules. The change of work function is that of the vacuum level over the face, against that under the slab.", "layers": [{"molecules_per_nm²": 5.08, "area_per_molecule_Å²": 19.7, "molecules_in_the_cell": 2, "k_points": "5×9", "energy_of_the_equation_per_molecule_eV": {"rev-vdW-DF2": -2.74, "r²SCAN+rVV10": -3.04, "optB88-vdW": -2.93, "BEEF-vdW": -1.9}, "energy_per_area_in_rev-vdW-DF2_eV_per_nm²": -13.9, "change_of_work_function_eV": {"rev-vdW-DF2": -2.76, "r²SCAN+rVV10": -2.82, "optB88-vdW": -2.7, "BEEF-vdW": -2.61}, "work_function_of_the_clean_slab_eV": {"rev-vdW-DF2": 5.28, "r²SCAN+rVV10": 5.16, "optB88-vdW": 5.27, "BEEF-vdW": 5.24}, "tilt_of_each_tail_degrees": [3, 2], "thickness_Å": 7.3, "each_molecule's_bonds_to_the_face_Å": ["O–Re 2.20, O–Re 2.22, O–Re 2.33", "O–Re 2.23, O–Re 2.24, O–Re 2.34"], "packings_relaxed_with_the_potential": 236, "DFT's_other_packings_above_it_eV_per_molecule": [0.0, 0.09]}, {"molecules_per_nm²": 4.36, "area_per_molecule_Å²": 22.9, "molecules_in_the_cell": 2, "k_points": "4×9", "energy_of_the_equation_per_molecule_eV": {"rev-vdW-DF2": -2.65, "r²SCAN+rVV10": -2.92, "optB88-vdW": -2.82, "BEEF-vdW": -1.97}, "energy_per_area_in_rev-vdW-DF2_eV_per_nm²": -11.5, "change_of_work_function_eV": {"rev-vdW-DF2": -2.7, "r²SCAN+rVV10": -2.78, "optB88-vdW": -2.65, "BEEF-vdW": -2.55}, "work_function_of_the_clean_slab_eV": {"rev-vdW-DF2": 5.28, "r²SCAN+rVV10": 5.17, "optB88-vdW": 5.26, "BEEF-vdW": 5.23}, "tilt_of_each_tail_degrees": [3, 4], "thickness_Å": 7.3, "each_molecule's_bonds_to_the_face_Å": ["O–Re 2.18, O–Re 2.23, O–Re 2.39", "O–Re 2.23, O–Re 2.26, O–Re 2.39"], "packings_relaxed_with_the_potential": 239, "DFT's_other_packings_above_it_eV_per_molecule": [0.08]}, {"molecules_per_nm²": 3.81, "area_per_molecule_Å²": 26.2, "molecules_in_the_cell": 2, "k_points": "6×6", "energy_of_the_equation_per_molecule_eV": {"rev-vdW-DF2": -2.58, "r²SCAN+rVV10": -2.85, "optB88-vdW": -2.74, "BEEF-vdW": -2.03}, "energy_per_area_in_rev-vdW-DF2_eV_per_nm²": -9.9, "change_of_work_function_eV": {"rev-vdW-DF2": -2.65, "r²SCAN+rVV10": -2.72, "optB88-vdW": -2.59, "BEEF-vdW": -2.49}, "work_function_of_the_clean_slab_eV": {"rev-vdW-DF2": 5.27, "r²SCAN+rVV10": 5.18, "optB88-vdW": 5.25, "BEEF-vdW": 5.24}, "tilt_of_each_tail_degrees": [2, 2], "thickness_Å": 7.3, "each_molecule's_bonds_to_the_face_Å": ["O–Re 2.20, O–Re 2.28, O–Re 2.38", "O–Re 2.20, O–Re 2.27, O–Re 2.38"], "packings_relaxed_with_the_potential": 236, "DFT's_other_packings_above_it_eV_per_molecule": [0.07, 0.11, 0.17]}], "between_the_densities": {"molecules_per_nm²_with_the_lowest_energy_per_molecule": {"rev-vdW-DF2": 5.08, "r²SCAN+rVV10": 5.08, "optB88-vdW": 5.08, "BEEF-vdW": 3.81}, "one_density_is_within_0.05_eV_of_the_lowest_in_every_method": false, "energy_of_each_added_molecule_eV": {"from 3.81 to 4.36 per nm²": {"rev-vdW-DF2": -3.1, "r²SCAN+rVV10": -3.4, "optB88-vdW": -3.4, "BEEF-vdW": -1.6}, "from 4.36 to 5.08 per nm²": {"rev-vdW-DF2": -3.3, "r²SCAN+rVV10": -3.7, "optB88-vdW": -3.5, "BEEF-vdW": -1.5}}, "note": "An added molecule's energy is a small difference between two layers, which magnifies their errors several times."}, "structure_of_one_layer": {"molecules_per_nm²": 4.36, "cell_Å": [[-6.879, -7.149, 0.0], [4.127, -2.383, 0.0], [0.0, 0.0, 36.0]], "atoms_Å": ["Re -1.38 -5.56 1.00 held", "Re 0.00 -6.35 3.23 held", "Re -1.39 -5.56 5.55", "Re -0.02 -6.35 7.68", "Re -4.13 -5.56 1.00 held", "Re -2.75 -6.35 3.23 held", "Re -4.14 -5.55 5.55", "Re -2.77 -6.38 7.65", "Re 0.00 -3.18 1.00 held", "Re 1.38 -3.97 3.23 held", "Re -0.02 -3.17 5.54", "Re 1.35 -3.96 7.65", "Re -2.75 -3.18 1.00 held", "Re -1.38 -3.97 3.23 held", "Re -2.78 -3.17 5.54", "Re -1.40 -3.96 7.63", "Re 1.38 -0.79 1.00 held", "Re 2.75 -1.59 3.23 held", "Re 1.35 -0.79 5.52", "Re 2.74 -1.60 7.58", "Re 2.75 -3.18 1.00 held", "Re 0.00 -1.59 3.23 held", "Re 2.74 -3.19 5.54", "Re -0.00 -1.57 7.68", "Re -2.75 -7.94 1.00 held", "Re -5.50 -6.35 3.23 held", "Re -2.76 -7.93 5.53", "Re -5.51 -6.37 7.64", "O 1.41 -4.04 9.88", "P 2.76 -4.54 10.38", "O 4.00 -3.84 9.86", "O 2.86 -6.14 10.01", "C 2.78 -4.46 12.17", "C 3.98 -4.16 12.84", "C 4.00 -4.08 14.23", "C 2.83 -4.31 14.96", "C 1.64 -4.61 14.30", "C 1.61 -4.69 12.91", "H 3.81 -6.47 10.11", "H 4.88 -3.99 12.25", "H 4.93 -3.86 14.75", "H 2.85 -4.24 16.05", "H 0.72 -4.78 14.87", "H 0.68 -4.93 12.39", "O -2.77 -6.63 9.90", "P -1.40 -7.09 10.41", "O -0.19 -6.32 9.90", "O -1.22 -8.65 10.02", "C -1.44 -7.04 12.21", "C -1.83 -5.84 12.83", "C -1.84 -5.75 14.22", "C -1.47 -6.86 15.00", "C -1.09 -8.05 14.38", "C -1.07 -8.14 12.99", "H -0.23 -8.91 10.09", "H -2.13 -4.98 12.22", "H -2.14 -4.82 14.70", "H -1.48 -6.78 16.09", "H -0.79 -8.91 14.98", "H -0.77 -9.08 12.51"]}, "run_times": ["rev-vdW-DF2 relaxation of a molecule in VASP, with the learned potential PET-MAD-S choosing the steps, 2 runs (17 atoms): 363 to 450 s each on 32 vCPUs (AMD EPYC, Intel Xeon).", "single points of a molecule in VASP, in rev-vdW-DF2, optB88-vdW, BEEF-vdW (17 atoms): 207 s on 32 vCPUs (Intel Xeon).", "single points of a molecule in VASP, in r²SCAN+rVV10 (17 atoms): 248 s on 32 vCPUs (AMD EPYC).", "rev-vdW-DF2 relaxation of a molecule in VASP, with the learned potential PET-MAD-S choosing the steps (2 atoms): 160 s on 8 vCPUs (AMD EPYC).", "single points of a molecule in VASP, in rev-vdW-DF2, optB88-vdW, BEEF-vdW (2 atoms): 206 s on 8 vCPUs (AMD EPYC).", "single points of a molecule in VASP, in r²SCAN+rVV10 (2 atoms): 183 s on 8 vCPUs (AMD EPYC).", "search over packings with the learned potential PET-MAD-S and D3, 24 runs (48 to 64 atoms): 158 to 544 s each on 32 vCPUs (AMD EPYC, Intel Xeon).", "rev-vdW-DF2 relaxation in VASP, with the learned potential PET-MAD-S choosing the steps, 10 runs (56 to 64 atoms): 837 to 4,374 s each on 32 vCPUs (AMD EPYC, Intel Xeon).", "rev-vdW-DF2 relaxation in VASP, with the learned potential PET-MAD-S choosing the steps, 10 runs (24 to 32 atoms): 563 to 1,252 s each on 16 vCPUs (AMD EPYC, Intel Xeon).", "single points in VASP, in rev-vdW-DF2, optB88-vdW, BEEF-vdW, 6 runs (56 to 64 atoms): 3,341 to 5,399 s each on 32 vCPUs (AMD EPYC, Intel Xeon).", "single points in VASP, in rev-vdW-DF2, optB88-vdW, BEEF-vdW, 6 runs (24 to 32 atoms): 2,475 to 5,267 s each on 16 vCPUs (AMD EPYC, Intel Xeon).", "single points in VASP, in r²SCAN+rVV10, 6 runs (24 to 64 atoms): 2,517 to 5,611 s each on 32 vCPUs (AMD EPYC, Intel Xeon).", "single points in VASP, in rev-vdW-DF2, with spin, 3 runs (56 to 64 atoms): 903 to 1,234 s each on 32 vCPUs (AMD EPYC, Intel Xeon)."]}